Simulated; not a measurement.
{"property": "how strain changes a hop's barrier", "host": "wurtzite BeO", "formula": "BeO", "defect": "F on a site of O paired with a vacancy of O", "symbol": "F_O–v_O", "charges": [3], "method": "Plane-wave PAW DFT, as the runs below name it.", "no_result": "The saddle search stopped at step 3 on a point that it couldn't confirm as either a saddle or a minimum.", "run_times": ["r²SCAN relaxation and search for lower states of the perfect supercell, in the DFT code (224 atoms): 176 s on 8 vCPUs (AMD EPYC).", "r²SCAN relaxation and search for lower states, in the DFT code (223 atoms): 146 s on 8 vCPUs (AMD EPYC 9755).", "r²SCAN relaxations and searches for lower states under strain of the perfect supercell, in the DFT code, 4 runs (224 atoms): 192 to 613 s each on 8 vCPUs (AMD EPYC).", "r²SCAN relaxations and searches for lower states under strain, in the DFT code (223 atoms): 1,117 s on 8 vCPUs (AMD EPYC 9755).", "r²SCAN saddle search and search for lower states, in the DFT code, 2 runs: 302 to 401 s each on 8 vCPUs (AMD EPYC 9755)."]}